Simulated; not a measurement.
{"material": "Fd-3m MgCu₂(110) on Pna2₁ BeSiN₂(010)", "family": "metals on semiconductors and insulators", "design": {"substrate": "BeSiN2", "film": "MgCu2", "fit": 1}, "method": "One abrupt interface between two stoichiometric slabs in vacuum, at 0 K, with the film strained to the substrate. Indices are on the axes of each space group's standard setting. Each crystal was relaxed beforehand in r²SCAN+rVV10 in VASP. The learned potential PET-MAD ranked its faces and endings, and with D3 chose the arrangement, and but for magnetic metals and some other magnets set the film's thinning and inner displacements and each slab's far face, which DFT holds as they are. r²SCAN+rVV10 in our DFT code (PAW, 480 eV, dipole correction) relaxed up to 6 Å on each side of the interface, and the same atoms of each slab alone, for up to three pairs of endings. The values are those of the pair with the highest work of separation less the cost of its two cuts, which is the potential's less what the bare slabs gain in DFT. Band edges are those of the unstrained bulk crystals in HSE06, plus any spin–orbit shift from r²SCAN in VASP, lined up by the atoms' potentials in each slab's middle, and followed to the interface along any field there.", "check_against_measurements": {"summary": "The barriers were compared with published measurements on 249 pairs, whatever face was measured and with a pair's two barriers related by its measured gap, and were 0.45 eV off for electrons and 0.53 for holes (root mean square), with the largest misses on wide gaps. Their differences between two substrates under one metal beat predicting none, though for electrons only narrowly without the gaps of over 5 eV, but those between two metals on one substrate didn't: they were 0.44 eV off against 0.38, though 70% of those measured at 0.2 eV or more had the right sign. The works were compared with those of 62 pairs, mostly from liquid drops on ceramics or glass and then raised by 28% (the median by which the solid metals' calculated surface energies exceed their liquids' measured surface tensions), and were 0.76 J/m² too high on average, most of all on nitrides, SiC and diamond, and their differences were worse than predicting none (1.04 against 0.54 J/m²). The dipole is unchecked. Where two metals' barriers were calculated to differ by 0.65 eV or more, the measured difference was typically a third of that, so a ranking of metals is the calculation's, and may not hold in real contacts. The 25 electron barriers that were calculated at 0.6 eV or less, with 1.5 eV or more for holes, were 0.5 eV too low on average. About a fifth of the library was added after this comparison: most of its magnets, ordered alloys and semimetals, every crystal of over 24 atoms, and those with Pr, Nd or a noble gas. Eleven electron barriers with those metals, seven of them Cr's, were then 0.77 eV off, or 0.43 without Cr on BN, which was 2.2 eV too low. Three more were stopped unfinished.", "properties": {"electron barrier": {"bar": "missed, with an error in a change of substrate of 0.63 eV, against a bar of 0.40 and 1.31 for predicting no change", "least_change_taken_as_resolved": "0.65 eV"}, "hole barrier": {"bar": "missed, with an error in a change of substrate of 0.80 eV, against a bar of 0.40 and 1.71 for predicting no change", "least_change_taken_as_resolved": "0.8 eV"}}, "failed": {"a barrier's change between two metals on one substrate": "an error of 0.44 eV, against a bar of 0.40 and 0.38 for predicting no change", "work of separation": "an error in a change of 1.04 J/m², against a bar of 0.45 and 0.54 for predicting no change"}}, "known_limit": "Against measurements of liquid metals on crystals with a gap, this method's works of separation did worse than predicting no change. They are those of ideal, clean faces, and can be many times the measured ones, above all on diamond, SiC and nitrides.", "warnings": ["Nothing tests how far the two crystals would react in time, or whether this interface could be grown. Other faces, endings or oxygen contents can give very different values."], "caution": "Some of these results are doubtful; see the notes after them.", "substrate": {"formula": "BeSiN2", "space_group": "Pna2_1", "lattice_lengths_A": [4.969, 5.739, 4.672], "face": "(010)", "cells_in_the_ending": 1, "outer_planes_before_relaxing": "BeSiN₂, BeSiN₂ at 1.5 Å, BeSiN₂ at 2.9 Å", "on_the_relaxed_bare_face": "each element's outermost atom lies at a depth of 0.0 Å for N, 0.2 Å for Be and 0.2 Å for Si", "hse06_gap_eV": 6.5, "r2scan_rvv10_gap_without_spin_orbit_coupling_eV": 5.76, "spin_orbit_coupling_included": false, "bare_ionisation_energy_eV": 7.73, "bare_electron_affinity_eV": 1.23}, "film": {"formula": "MgCu2", "space_group": "Fd-3m", "lattice_lengths_A": [6.94, 6.94, 6.94], "face": "(110)", "cells_in_the_ending": 1, "outer_planes_before_relaxing": "Cu₂, Mg₂Cu₂ at 1.2 Å, Cu₂ at 2.5 Å", "on_the_relaxed_bare_face": "each element's outermost atom lies at a depth of 0.0 Å for Cu and 1.0 Å for Mg", "note": "The lattice lengths are the unstrained crystal's, and the bare levels the strained film's.", "bare_work_function_eV": 4.16}, "fit": "2 cells of MgCu₂(110) on 3 of BeSiN₂(010), with [1-10] along [100], in 69.7 Å² and 204 atoms; the film is strained by +1.3% and +1.0% in the plane and −0.6% along its normal", "values": {"electron_barrier_eV": 3.49, "hole_barrier_eV": 3.01, "work_of_separation_J_per_m2": 1.84, "shortest_distance_across_A": 1.89, "interface_dipole_eV": -0.56}, "standard_errors": {"work_of_separation_J_per_m2": 0.05, "electron_barrier_eV": 0.09, "hole_barrier_eV": 0.09, "interface_dipole_eV": 0.04, "shortest_distance_across_A": 0.09}, "definitions": {"electron_barrier_eV": "The substrate's conduction edge less the Fermi level.", "hole_barrier_eV": "The Fermi level less the substrate's valence edge.", "work_of_separation_J_per_m2": "The energy to part the interface into two relaxed slabs, with the film still strained.", "shortest_distance_across_A": "The shortest distance between an atom of the substrate and one of the film.", "interface_dipole_eV": "How far joining raises the film's levels against the substrate's, from where a common vacuum level puts them.", "standard_errors": "Rough allowances for tied endings, a field in a slab, charge in r²SCAN's bands or a semimetal's gap on the k-mesh. They aren't statistical, and leave out the method's own error."}, "search": ["the learned potential PET-MAD, with D3's dispersion, relaxed 64 placings of 6 pairs of endings, and has a work of separation of 2.04 J/m² for this one", "BeSiN₂ ends, before relaxing and in one cell of its face, in BeSiN₂, BeSiN₂ at 1.5 Å, BeSiN₂ at 2.9 Å", "MgCu₂ ends, before relaxing and in one cell of its face, in Cu₂, Mg₂Cu₂ at 1.2 Å, Cu₂ at 2.5 Å"], "other_endings": ["in the same DFT with BeSiN₂ ending in another arrangement of the same planes and MgCu₂ ending in Cu, Mg₂Cu₂ at 1.2 Å, Cu₂ at 2.5 Å (the cut goes through a plane of Cu₂, and leaves it partly filled, with Cu), which ranks 0.09 J/m² behind: electron barrier 3.36 eV, hole barrier 3.14 eV, dipole −0.48 eV and work of separation 1.81 J/m², with a bare ionisation energy of 7.65 eV for BeSiN₂, a bare work function of 4.02 eV for MgCu₂ and Cu–N nearest across (its joined cell's furthest atom, of Mg, moved 0.85 Å)", "in the same DFT with MgCu₂ ending in Cu, Mg₂Cu₂ at 1.2 Å, Cu₂ at 2.5 Å (the cut goes through a plane of Cu₂, and leaves it partly filled, with Cu), which ranks 0.10 J/m² behind: electron barrier 3.31 eV, hole barrier 3.19 eV, dipole −0.52 eV and work of separation 1.74 J/m², with a bare work function of 4.02 eV for MgCu₂ and Cu–N nearest across (its joined cell's furthest atom, of Mg, moved 0.83 Å)", "another pair of endings ties with the first, in this ranking or in the potential's alone, so its values could have come first"], "bonding": "shortest distance across 1.89 Å (Cu–N, the film's atom first); contacts within 1.17 times their covalent radii and 0.7 Å of both atoms' shortest: Cu–N 5.7 per nm² at 1.89–2.07 Å, Mg–N 2.9 per nm² at 2.17–2.24 Å, Cu–Si 5.7 per nm² at 2.27–2.58 Å, Cu–Be 1.4 per nm² at 2.59 Å, Mg–Si 2.9 per nm² at 2.85–2.86 Å", "structure": {"cell_A": [[0.0, 4.969, 0.0], [-14.017, 0.0, 0.0], [0.0, 0.0, 43.2]], "symbols": "N Be Si N N Si Be N N Be Si N N Si Be N N Be Si N N Si Be N N Be Si N N Si Be N N Be Si N N Si Be N N Be Si N N Si Be N N Be Si N N Si Be N N Be Si N N Si Be N N Be Si N N Si Be N N Be Si N N Si Be N N Be Si N N Si Be N N Be Si N N Si Be N N Be Si N N Si Be N N Be Si N N Si Be N N Be Si N N Si Be N N Be Si N N Si Be N N Be Si N N Si Be N N Be Si N N Si Be N Mg Mg Cu Cu Cu Cu Mg Mg Cu Cu Cu Cu Mg Mg Cu Cu Cu Cu Mg Mg Cu Cu Cu Cu Mg Mg Cu Cu Cu Cu Mg Mg Cu Cu Cu Cu Mg Mg Cu Cu Cu Cu Mg Mg Cu Cu Cu Cu Mg Mg Cu Cu Cu Cu Mg Mg Cu Cu Cu Cu", "substrate_atoms": 144, "positions_from_the_learned_potential_A": [[-6.36, 2.1, 7.57], [-9.47, 1.94, 7.78], [-7.09, 0.67, 7.82], [-8.73, 0.46, 7.63], [-6.41, 4.57, 8.96], [-9.33, 4.54, 8.98], [-6.99, 2.93, 8.92], [-8.77, 2.9, 9.01], [-8.78, 0.41, 10.42], [-7.01, 0.41, 10.48], [-9.34, 2.06, 10.45], [-6.41, 2.09, 10.46], [-8.75, 2.88, 11.85], [-7.01, 2.91, 11.87], [-9.34, 4.56, 11.87], [-6.44, 4.55, 11.89], [-6.44, 2.06, 13.29], [-9.34, 2.07, 13.3], [-7.01, 0.42, 13.3], [-8.75, 0.39, 13.32], [-6.42, 4.58, 14.72], [-9.34, 4.55, 14.74], [-7.01, 2.89, 14.74], [-8.78, 2.91, 14.76], [-8.78, 0.42, 16.15], [-7.01, 0.41, 16.17], [-9.34, 2.06, 16.17], [-6.42, 2.09, 16.19], [-8.75, 2.88, 17.59], [-7.01, 2.91, 17.61], [-9.34, 4.56, 17.61], [-6.44, 4.55, 17.63], [-6.45, 2.06, 19.03], [-9.34, 2.08, 19.02], [-7.0, 0.42, 19.04], [-8.75, 0.4, 19.04], [-6.42, 4.57, 20.46], [-9.34, 4.54, 20.44], [-7.02, 2.89, 20.48], [-8.79, 2.9, 20.47], [-8.78, 0.43, 21.87], [-7.01, 0.39, 21.96], [-9.35, 2.06, 21.88], [-6.44, 2.07, 21.96], [-8.78, 2.95, 23.26], [-7.04, 2.89, 23.41], [-9.45, 4.46, 23.06], [-6.41, 4.5, 23.38], [-1.68, 2.1, 7.57], [-4.79, 1.94, 7.78], [-2.42, 0.67, 7.82], [-4.05, 0.46, 7.63], [-1.74, 4.57, 8.96], [-4.66, 4.54, 8.98], [-2.32, 2.93, 8.92], [-4.1, 2.9, 9.01], [-4.11, 0.41, 10.42], [-2.34, 0.41, 10.48], [-4.67, 2.06, 10.45], [-1.74, 2.09, 10.46], [-4.08, 2.88, 11.85], [-2.33, 2.91, 11.87], [-4.67, 4.56, 11.87], [-1.77, 4.55, 11.89], [-1.77, 2.06, 13.29], [-4.67, 2.07, 13.3], [-2.33, 0.42, 13.3], [-4.08, 0.39, 13.32], [-1.75, 4.58, 14.72], [-4.67, 4.55, 14.74], [-2.33, 2.89, 14.74], [-4.11, 2.91, 14.76], [-4.11, 0.42, 16.15], [-2.33, 0.41, 16.17], [-4.67, 2.06, 16.17], [-1.75, 2.09, 16.19], [-4.08, 2.88, 17.59], [-2.33, 2.91, 17.61], [-4.67, 4.56, 17.61], [-1.77, 4.55, 17.63], [-1.77, 2.06, 19.02], [-4.68, 2.07, 19.03], [-2.34, 0.42, 19.02], [-4.08, 0.4, 19.05], [-1.74, 4.56, 20.43], [-4.68, 4.54, 20.44], [-2.34, 2.89, 20.44], [-4.12, 2.9, 20.47], [-4.11, 0.43, 21.87], [-2.33, 0.39, 21.88], [-4.71, 2.05, 21.89], [-1.72, 2.05, 21.9], [-4.07, 2.98, 23.2], [-2.34, 2.95, 23.24], [-4.82, 4.44, 23.06], [-1.67, 4.49, 23.22], [-11.03, 2.1, 7.57], [-0.12, 1.94, 7.78], [-11.76, 0.67, 7.82], [-13.4, 0.46, 7.63], [-11.08, 4.57, 8.96], [-14.01, 4.54, 8.98], [-11.67, 2.93, 8.92], [-13.45, 2.9, 9.01], [-13.46, 0.41, 10.42], [-11.68, 0.41, 10.48], [-14.01, 2.06, 10.45], [-11.09, 2.09, 10.46], [-13.42, 2.88, 11.85], [-11.68, 2.91, 11.87], [-14.02, 4.56, 11.87], [-11.12, 4.55, 11.89], [-11.12, 2.06, 13.29], [-14.02, 2.07, 13.3], [-11.68, 0.42, 13.3], [-13.43, 0.39, 13.32], [-11.09, 4.58, 14.72], [-14.01, 4.55, 14.74], [-11.68, 2.89, 14.74], [-13.45, 2.91, 14.76], [-13.45, 0.42, 16.15], [-11.68, 0.41, 16.17], [-14.01, 2.06, 16.17], [-11.09, 2.09, 16.19], [-13.43, 2.88, 17.59], [-11.68, 2.91, 17.61], [-14.02, 4.56, 17.61], [-11.12, 4.55, 17.63], [-11.12, 2.06, 19.02], [-0.0, 2.07, 19.03], [-11.67, 0.43, 19.03], [-13.42, 0.4, 19.05], [-11.08, 4.58, 20.46], [-14.01, 4.54, 20.44], [-11.68, 2.9, 20.46], [-13.44, 2.9, 20.51], [-13.42, 0.41, 21.88], [-11.66, 0.44, 21.95], [-13.99, 2.04, 21.92], [-11.09, 2.1, 21.92], [-13.39, 2.91, 23.34], [-11.67, 2.99, 23.3], [-0.08, 4.4, 23.05], [-11.06, 4.6, 23.41], [-4.17, 0.49, 35.63], [-6.12, 2.97, 35.63], [-8.64, 4.22, 35.54], [-8.64, 1.73, 35.54], [-3.49, 2.97, 34.65], [-6.79, 0.49, 34.65], [-7.8, 2.97, 33.25], [-9.49, 0.49, 33.26], [-5.14, 1.73, 33.32], [-5.14, 4.21, 33.32], [-6.89, 0.49, 32.14], [-3.38, 2.97, 32.14], [-4.26, 0.49, 30.92], [-6.01, 2.97, 30.92], [-8.64, 4.22, 30.92], [-8.64, 1.73, 30.92], [-3.39, 2.98, 29.77], [-6.94, 0.5, 29.72], [-7.81, 2.99, 28.57], [-9.6, 0.5, 28.41], [-5.16, 1.73, 28.62], [-5.18, 4.22, 28.63], [-6.78, 0.47, 27.3], [-3.5, 3.01, 27.42], [-4.22, 0.42, 26.3], [-6.06, 2.98, 26.16], [-8.55, 4.27, 26.21], [-8.48, 1.76, 26.24], [-3.59, 2.69, 25.13], [-6.71, 0.83, 24.8], [-11.18, 0.49, 35.63], [-13.12, 2.97, 35.63], [-1.64, 4.22, 35.54], [-1.63, 1.73, 35.54], [-10.5, 2.97, 34.65], [-13.8, 0.49, 34.65], [-0.79, 2.97, 33.25], [-2.48, 0.49, 33.26], [-12.15, 1.73, 33.32], [-12.15, 4.21, 33.32], [-13.9, 0.49, 32.14], [-10.39, 2.97, 32.14], [-11.27, 0.49, 30.92], [-13.02, 2.97, 30.92], [-1.63, 4.22, 30.92], [-1.63, 1.73, 30.92], [-10.4, 2.97, 29.66], [-13.87, 0.48, 29.66], [-0.65, 3.0, 28.51], [-2.45, 0.48, 28.64], [-12.14, 1.72, 28.4], [-12.12, 4.21, 28.4], [-13.77, 0.44, 27.07], [-10.42, 2.96, 27.17], [-11.1, 0.44, 25.41], [-13.36, 2.73, 25.57], [-1.7, 4.21, 26.29], [-1.68, 1.79, 26.49], [-10.04, 2.84, 24.86], [-2.03, 0.88, 24.47]], "relaxed_positions_A": [[-6.36, 2.1, 7.57], [-9.47, 1.94, 7.78], [-7.09, 0.67, 7.82], [-8.73, 0.46, 7.63], [-6.41, 4.57, 8.96], [-9.33, 4.54, 8.98], [-6.99, 2.93, 8.92], [-8.77, 2.9, 9.01], [-8.78, 0.41, 10.42], [-7.01, 0.41, 10.48], [-9.34, 2.06, 10.45], [-6.41, 2.09, 10.46], [-8.75, 2.88, 11.85], [-7.01, 2.91, 11.87], [-9.34, 4.56, 11.87], [-6.44, 4.55, 11.89], [-6.44, 2.06, 13.29], [-9.34, 2.07, 13.3], [-7.01, 0.42, 13.3], [-8.75, 0.39, 13.32], [-6.42, 4.58, 14.72], [-9.34, 4.55, 14.74], [-7.01, 2.89, 14.74], [-8.78, 2.91, 14.76], [-8.78, 0.42, 16.15], [-7.01, 0.41, 16.17], [-9.34, 2.06, 16.17], [-6.42, 2.09, 16.19], [-8.75, 2.88, 17.59], [-7.01, 2.91, 17.61], [-9.34, 4.56, 17.61], [-6.44, 4.55, 17.63], [-6.45, 2.06, 19.03], [-9.34, 2.08, 19.04], [-7.0, 0.42, 19.05], [-8.75, 0.4, 19.05], [-6.42, 4.57, 20.46], [-9.34, 4.54, 20.46], [-7.02, 2.89, 20.51], [-8.78, 2.9, 20.49], [-8.78, 0.42, 21.89], [-7.01, 0.39, 21.98], [-9.36, 2.06, 21.91], [-6.45, 2.06, 21.98], [-8.8, 2.93, 23.29], [-7.04, 2.87, 23.47], [-9.46, 4.47, 23.1], [-6.42, 4.49, 23.38], [-1.68, 2.1, 7.57], [-4.79, 1.94, 7.78], [-2.42, 0.67, 7.82], [-4.05, 0.46, 7.63], [-1.74, 4.57, 8.96], [-4.66, 4.54, 8.98], [-2.32, 2.93, 8.92], [-4.1, 2.9, 9.01], [-4.11, 0.41, 10.42], [-2.34, 0.41, 10.48], [-4.67, 2.06, 10.45], [-1.74, 2.09, 10.46], [-4.08, 2.88, 11.85], [-2.33, 2.91, 11.87], [-4.67, 4.56, 11.87], [-1.77, 4.55, 11.89], [-1.77, 2.06, 13.29], [-4.67, 2.07, 13.3], [-2.33, 0.42, 13.3], [-4.08, 0.39, 13.32], [-1.75, 4.58, 14.72], [-4.67, 4.55, 14.74], [-2.33, 2.89, 14.74], [-4.11, 2.91, 14.76], [-4.11, 0.42, 16.15], [-2.33, 0.41, 16.17], [-4.67, 2.06, 16.17], [-1.75, 2.09, 16.19], [-4.08, 2.88, 17.59], [-2.33, 2.91, 17.61], [-4.67, 4.56, 17.61], [-1.77, 4.55, 17.63], [-1.77, 2.06, 19.02], [-4.68, 2.07, 19.04], [-2.33, 0.42, 19.03], [-4.08, 0.39, 19.06], [-1.74, 4.56, 20.44], [-4.68, 4.54, 20.46], [-2.34, 2.89, 20.46], [-4.12, 2.89, 20.49], [-4.11, 0.43, 21.89], [-2.33, 0.39, 21.9], [-4.71, 2.06, 21.92], [-1.72, 2.05, 21.9], [-4.06, 2.98, 23.23], [-2.32, 2.93, 23.28], [-4.82, 4.44, 23.1], [-1.67, 4.49, 23.22], [-11.03, 2.1, 7.57], [-0.12, 1.94, 7.78], [-11.76, 0.67, 7.82], [-13.4, 0.46, 7.63], [-11.08, 4.57, 8.96], [-14.01, 4.54, 8.98], [-11.67, 2.93, 8.92], [-13.45, 2.9, 9.01], [-13.46, 0.41, 10.42], [-11.68, 0.41, 10.48], [-14.01, 2.06, 10.45], [-11.09, 2.09, 10.46], [-13.42, 2.88, 11.85], [-11.68, 2.91, 11.87], [-14.02, 4.56, 11.87], [-11.12, 4.55, 11.89], [-11.12, 2.06, 13.29], [-14.02, 2.07, 13.3], [-11.68, 0.42, 13.3], [-13.43, 0.39, 13.32], [-11.09, 4.58, 14.72], [-14.01, 4.55, 14.74], [-11.68, 2.89, 14.74], [-13.45, 2.91, 14.76], [-13.45, 0.42, 16.15], [-11.68, 0.41, 16.17], [-14.01, 2.06, 16.17], [-11.09, 2.09, 16.19], [-13.43, 2.88, 17.59], [-11.68, 2.91, 17.61], [-14.02, 4.56, 17.61], [-11.12, 4.55, 17.63], [-11.12, 2.07, 19.03], [0.0, 2.07, 19.04], [-11.67, 0.43, 19.05], [-13.42, 0.4, 19.06], [-11.09, 4.58, 20.46], [-14.01, 4.55, 20.46], [-11.68, 2.91, 20.48], [-13.45, 2.91, 20.51], [-13.42, 0.42, 21.9], [-11.66, 0.44, 21.97], [-13.99, 2.05, 21.94], [-11.1, 2.1, 21.93], [-13.39, 2.92, 23.36], [-11.64, 2.99, 23.35], [-0.07, 4.42, 23.09], [-11.07, 4.62, 23.4], [-4.17, 0.47, 35.76], [-6.12, 2.95, 35.76], [-8.65, 4.19, 35.67], [-8.65, 1.71, 35.67], [-3.49, 2.95, 34.78], [-6.79, 0.47, 34.78], [-7.8, 2.95, 33.38], [-9.49, 0.47, 33.38], [-5.14, 1.71, 33.45], [-5.14, 4.19, 33.45], [-6.89, 0.47, 32.27], [-3.39, 2.95, 32.27], [-4.27, 0.47, 31.05], [-6.01, 2.95, 31.05], [-8.65, 4.19, 31.05], [-8.64, 1.71, 31.05], [-3.37, 2.96, 29.87], [-6.96, 0.48, 29.83], [-7.8, 2.96, 28.65], [-9.62, 0.47, 28.46], [-5.16, 1.71, 28.71], [-5.18, 4.2, 28.73], [-6.77, 0.42, 27.39], [-3.51, 3.0, 27.5], [-4.22, 0.42, 26.35], [-6.06, 2.98, 26.16], [-8.54, 4.23, 26.26], [-8.45, 1.72, 26.32], [-3.57, 2.7, 25.18], [-6.75, 0.73, 24.89], [-11.18, 0.47, 35.76], [-13.13, 2.95, 35.76], [-1.64, 4.19, 35.67], [-1.64, 1.71, 35.67], [-10.5, 2.95, 34.78], [-13.8, 0.47, 34.78], [-0.79, 2.95, 33.38], [-2.48, 0.47, 33.38], [-12.15, 1.71, 33.45], [-12.15, 4.19, 33.45], [-13.9, 0.47, 32.27], [-10.4, 2.95, 32.27], [-11.28, 0.47, 31.05], [-13.02, 2.95, 31.05], [-1.64, 4.19, 31.05], [-1.64, 1.71, 31.05], [-10.4, 2.95, 29.77], [-13.86, 0.45, 29.79], [-0.62, 2.97, 28.58], [-2.43, 0.46, 28.72], [-12.13, 1.69, 28.53], [-12.12, 4.18, 28.5], [-13.79, 0.43, 27.22], [-10.39, 2.94, 27.27], [-11.1, 0.35, 25.45], [-13.39, 2.69, 25.58], [-1.7, 4.22, 26.36], [-1.68, 1.78, 26.54], [-10.05, 2.74, 24.94], [-2.03, 0.84, 24.52]], "largest_force_eV_per_A": 0.057}, "notes_on_the_results": {"warnings": ["The joined cell has rearranged, moving an atom of Cu in MgCu₂ by 2.2 Å, and another search could end elsewhere."]}, "run_times": ["structure search with the learned potential PET-MAD and D3 (204 atoms): 647 s on 16 vCPUs (Intel Xeon).", "r²SCAN+rVV10 potentials and edges of a bulk crystal in our DFT code (16 atoms): 6 s on 16 vCPUs (AMD EPYC).", "HSE06 band edges of a bulk crystal in our DFT code (16 atoms): 7 s on 16 vCPUs (AMD EPYC).", "r²SCAN+rVV10 relaxation of a slab in our DFT code, 7 runs (60 to 204 atoms): 86 to 2,066 s each on 16 vCPUs (AMD EPYC, Intel Xeon).", "r²SCAN+rVV10 single point of a slab in our DFT code, 7 runs (60 to 204 atoms): 114 to 555 s each on 16 vCPUs (AMD EPYC, Intel Xeon)."]}